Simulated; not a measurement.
{"material": "I4/mmm TaNi₂(001) on P4₂/mnm GeO₂(100)", "family": "metals on semiconductors and insulators", "design": {"substrate": "GeO2", "film": "TaNi2", "fit": 1}, "method": "One abrupt interface between two stoichiometric slabs in vacuum, at 0 K, with the film strained to the substrate. Indices are on the axes of each space group's standard setting. Each crystal was relaxed beforehand in r²SCAN+rVV10 in VASP. The learned potential PET-MAD ranked its faces and endings, and with D3 chose the arrangement, and but for magnetic metals and some other magnets set the film's thinning and inner displacements and each slab's far face, which DFT holds as they are. r²SCAN+rVV10 in our DFT code (PAW, 480 eV, dipole correction) relaxed up to 6 Å on each side of the interface, and the same atoms of each slab alone, for up to three pairs of endings. The values are those of the pair with the highest work of separation less the cost of its two cuts, which is the potential's less what the bare slabs gain in DFT. Band edges are those of the unstrained bulk crystals in HSE06, plus any spin–orbit shift from r²SCAN in VASP, lined up by the atoms' potentials in each slab's middle, and followed to the interface along any field there.", "check_against_measurements": {"summary": "The barriers were compared with published measurements on 249 pairs, whatever face was measured and with a pair's two barriers related by its measured gap, and were 0.45 eV off for electrons and 0.53 for holes (root mean square), with the largest misses on wide gaps. Their differences between two substrates under one metal beat predicting none, though for electrons only narrowly without the gaps of over 5 eV, but those between two metals on one substrate didn't: they were 0.44 eV off against 0.38, though 70% of those measured at 0.2 eV or more had the right sign. The works were compared with those of 62 pairs, mostly from liquid drops on ceramics or glass and then raised by 28% (the median by which the solid metals' calculated surface energies exceed their liquids' measured surface tensions), and were 0.76 J/m² too high on average, most of all on nitrides, SiC and diamond, and their differences were worse than predicting none (1.04 against 0.54 J/m²). The dipole is unchecked. Where two metals' barriers were calculated to differ by 0.65 eV or more, the measured difference was typically a third of that, so a ranking of metals is the calculation's, and may not hold in real contacts. The 25 electron barriers that were calculated at 0.6 eV or less, with 1.5 eV or more for holes, were 0.5 eV too low on average. About a fifth of the library was added after this comparison: most of its magnets, ordered alloys and semimetals, every crystal of over 24 atoms, and those with Pr, Nd or a noble gas. Eleven electron barriers with those metals, seven of them Cr's, were then 0.77 eV off, or 0.43 without Cr on BN, which was 2.2 eV too low. Three more were stopped unfinished.", "properties": {"electron barrier": {"bar": "missed, with an error in a change of substrate of 0.63 eV, against a bar of 0.40 and 1.31 for predicting no change", "least_change_taken_as_resolved": "0.65 eV"}, "hole barrier": {"bar": "missed, with an error in a change of substrate of 0.80 eV, against a bar of 0.40 and 1.71 for predicting no change", "least_change_taken_as_resolved": "0.8 eV"}}, "failed": {"a barrier's change between two metals on one substrate": "an error of 0.44 eV, against a bar of 0.40 and 0.38 for predicting no change", "work of separation": "an error in a change of 1.04 J/m², against a bar of 0.45 and 0.54 for predicting no change"}}, "known_limit": "Against measurements of liquid metals on crystals with a gap, this method's works of separation did worse than predicting no change. They are those of ideal, clean faces, and can be many times the measured ones, above all on diamond, SiC and nitrides.", "warnings": ["Nothing tests how far the two crystals would react in time, or whether this interface could be grown. Other faces, endings or oxygen contents can give very different values."], "caution": "Some of these results are doubtful; see the notes after them.", "substrate": {"formula": "GeO2", "space_group": "P4_2/mnm", "lattice_lengths_A": [4.4, 4.4, 2.875], "face": "(100)", "cells_in_the_ending": 1, "outer_planes_before_relaxing": "O, Ge at 0.9 Å, O at 1.7 Å, O at 2.2 Å", "on_the_relaxed_bare_face": "each element's outermost atom lies at a depth of 0.0 Å for O and 1.0 Å for Ge", "hse06_gap_eV": 3.75, "r2scan_rvv10_gap_without_spin_orbit_coupling_eV": 2.51, "spin_orbit_coupling_included": true, "bare_ionisation_energy_eV": 9.57, "bare_electron_affinity_eV": 5.82}, "film": {"formula": "TaNi2", "space_group": "I4/mmm", "lattice_lengths_A": [3.135, 3.135, 7.807], "face": "(001)", "cells_in_the_ending": 1, "outer_planes_before_relaxing": "Ni, Ta at 1.3 Å, Ni at 2.6 Å", "on_the_relaxed_bare_face": "each element's outermost atom lies at a depth of 0.0 Å for Ni and 1.3 Å for Ta", "note": "The lattice lengths are the unstrained crystal's, and the bare levels the strained film's.", "bare_work_function_eV": 5.18}, "fit": "4 cells of TaNi₂(001) on 3 of GeO₂(100), with [1-10] along [010], in 37.9 Å² and 108 atoms; the film is strained by −0.8% and −2.7% in the plane and +1.4% along its normal", "values": {"electron_barrier_eV": 0.25, "hole_barrier_eV": 3.5, "work_of_separation_J_per_m2": 1.52, "shortest_distance_across_A": 1.88, "interface_dipole_eV": -0.9}, "standard_errors": {"electron_barrier_eV": 0.2, "hole_barrier_eV": 0.2, "interface_dipole_eV": 0.2}, "definitions": {"electron_barrier_eV": "The substrate's conduction edge less the Fermi level.", "hole_barrier_eV": "The Fermi level less the substrate's valence edge.", "work_of_separation_J_per_m2": "The energy to part the interface into two relaxed slabs, with the film still strained.", "shortest_distance_across_A": "The shortest distance between an atom of the substrate and one of the film.", "interface_dipole_eV": "How far joining raises the film's levels against the substrate's, from where a common vacuum level puts them.", "standard_errors": "Rough allowances for tied endings, a field in a slab, charge in r²SCAN's bands or a semimetal's gap on the k-mesh. They aren't statistical, and leave out the method's own error."}, "search": ["the learned potential PET-MAD, with D3's dispersion, relaxed 32 placings, and has a work of separation of 1.67 J/m² for this one", "GeO₂ ends, before relaxing and in one cell of its face, in O, Ge at 0.9 Å, O at 1.7 Å, O at 2.2 Å", "TaNi₂ ends, before relaxing and in one cell of its face, in Ni, Ta at 1.3 Å, Ni at 2.6 Å"], "other_endings": [], "bonding": "shortest distance across 1.88 Å (Ni–O, the film's atom first); contacts within 1.17 times their covalent radii and 0.7 Å of both atoms' shortest: Ni–O 7.9 per nm² at 1.88–1.98 Å, Ni–Ge 2.6 per nm² at 2.42 Å", "structure": {"cell_A": [[0.0, 4.4, 0.0], [-8.626, 0.0, 0.0], [0.0, 0.0, 43.2]], "symbols": "O Ge O O Ge O O Ge O O Ge O O Ge O O Ge O O Ge O O Ge O O Ge O O Ge O O Ge O O Ge O O Ge O O Ge O O Ge O O Ge O O Ge O O Ge O O Ge O O Ge O O Ge O O Ge O O Ge O O Ge O Ni Ta Ni Ni Ta Ni Ni Ta Ni Ni Ta Ni Ni Ta Ni Ni Ta Ni Ni Ta Ni Ni Ta Ni Ni Ta Ni Ni Ta Ni Ni Ta Ni Ni Ta Ni", "substrate_atoms": 72, "positions_from_the_learned_potential_A": [[-5.75, 1.6, 6.84], [-4.31, 2.12, 7.81], [-5.75, 3.2, 8.58], [-4.31, 0.92, 9.19], [-5.75, 0.0, 10.01], [-4.31, 3.54, 10.85], [-5.75, 1.34, 11.36], [-4.31, 2.2, 12.21], [-5.75, 3.06, 13.07], [-4.31, 0.86, 13.55], [-5.75, 0.0, 14.41], [-4.31, 3.54, 15.26], [-5.75, 1.34, 15.75], [-4.31, 2.2, 16.61], [-5.75, 3.06, 17.46], [-4.31, 0.86, 17.95], [-5.75, 0.0, 18.81], [-4.3, 3.55, 19.7], [-5.72, 1.33, 20.17], [-4.28, 2.24, 21.07], [-5.8, 3.1, 21.79], [-4.37, 0.98, 22.51], [-5.76, 4.36, 23.05], [-4.6, 3.47, 24.11], [-2.88, 1.6, 6.84], [-1.44, 2.12, 7.81], [-2.88, 3.2, 8.58], [-1.44, 0.92, 9.19], [-2.88, 0.0, 10.01], [-1.44, 3.54, 10.85], [-2.88, 1.34, 11.36], [-1.44, 2.2, 12.21], [-2.88, 3.06, 13.07], [-1.44, 0.86, 13.55], [-2.88, 0.0, 14.41], [-1.44, 3.54, 15.26], [-2.88, 1.34, 15.75], [-1.44, 2.2, 16.61], [-2.88, 3.06, 17.46], [-1.44, 0.86, 17.95], [-2.88, 0.0, 18.81], [-1.45, 3.55, 19.69], [-2.88, 1.34, 20.25], [-1.47, 2.23, 21.06], [-2.88, 3.12, 21.99], [-1.38, 0.98, 22.51], [-2.88, 0.06, 23.55], [-1.15, 3.47, 24.11], [-0.0, 1.6, 6.84], [-7.19, 2.12, 7.81], [-8.63, 3.2, 8.58], [-7.19, 0.92, 9.19], [-8.63, 0.0, 10.01], [-7.19, 3.54, 10.85], [-0.0, 1.34, 11.36], [-7.19, 2.2, 12.21], [0.0, 3.06, 13.07], [-7.19, 0.86, 13.55], [0.0, 0.0, 14.41], [-7.19, 3.54, 15.26], [0.0, 1.34, 15.75], [-7.19, 2.2, 16.61], [0.0, 3.06, 17.46], [-7.19, 0.86, 17.95], [0.0, 0.0, 18.81], [-7.19, 3.55, 19.65], [-0.03, 1.33, 20.17], [-7.19, 2.18, 20.89], [-8.57, 3.1, 21.79], [-7.19, 0.99, 22.34], [-8.61, 4.36, 23.06], [-7.19, 4.03, 24.21], [-5.04, 2.95, 36.36], [-5.04, 0.75, 35.1], [-5.03, 2.95, 33.72], [-5.03, 0.75, 32.44], [-5.03, 2.95, 31.12], [-5.03, 0.84, 29.78], [-5.04, 3.05, 28.51], [-5.03, 0.79, 27.19], [-4.93, 3.02, 25.88], [-0.73, 2.95, 36.36], [-0.73, 0.75, 35.1], [-0.72, 2.95, 33.72], [-0.72, 0.75, 32.44], [-0.72, 2.95, 31.12], [-0.71, 0.84, 29.78], [-0.7, 3.05, 28.51], [-0.72, 0.79, 27.2], [-0.82, 3.02, 25.88], [-7.2, 0.75, 36.36], [-7.19, 2.94, 35.1], [-7.19, 0.75, 33.72], [-7.19, 2.95, 32.44], [-7.19, 0.75, 31.12], [-7.18, 2.84, 29.77], [-7.19, 0.61, 28.51], [-7.18, 2.87, 27.18], [-7.19, 0.57, 25.89], [-2.88, 0.75, 36.36], [-2.88, 2.94, 35.1], [-2.88, 0.75, 33.72], [-2.87, 2.95, 32.44], [-2.87, 0.75, 31.12], [-2.87, 2.9, 29.79], [-2.88, 0.7, 28.51], [-2.87, 2.95, 27.22], [-2.88, 0.77, 25.88]], "relaxed_positions_A": [[-5.75, 1.6, 6.84], [-4.31, 2.12, 7.81], [-5.75, 3.2, 8.58], [-4.31, 0.92, 9.19], [-5.75, 0.0, 10.01], [-4.31, 3.54, 10.85], [-5.75, 1.34, 11.36], [-4.31, 2.2, 12.21], [-5.75, 3.06, 13.07], [-4.31, 0.86, 13.55], [-5.75, 0.0, 14.41], [-4.31, 3.54, 15.26], [-5.75, 1.34, 15.75], [-4.31, 2.2, 16.61], [-5.75, 3.06, 17.46], [-4.31, 0.86, 17.95], [-5.75, 0.0, 18.81], [-4.31, 3.54, 19.67], [-5.73, 1.33, 20.15], [-4.28, 2.23, 21.07], [-5.8, 3.1, 21.77], [-4.37, 0.97, 22.48], [-5.76, 4.35, 23.07], [-4.56, 3.48, 24.09], [-2.88, 1.6, 6.84], [-1.44, 2.12, 7.81], [-2.88, 3.2, 8.58], [-1.44, 0.92, 9.19], [-2.88, 0.0, 10.01], [-1.44, 3.54, 10.85], [-2.88, 1.34, 11.36], [-1.44, 2.2, 12.21], [-2.88, 3.06, 13.07], [-1.44, 0.86, 13.55], [-2.88, 0.0, 14.41], [-1.44, 3.54, 15.26], [-2.88, 1.34, 15.75], [-1.44, 2.2, 16.61], [-2.88, 3.06, 17.46], [-1.44, 0.86, 17.95], [-2.88, 0.0, 18.81], [-1.44, 3.54, 19.67], [-2.88, 1.33, 20.21], [-1.47, 2.22, 21.07], [-2.88, 3.12, 21.95], [-1.38, 0.97, 22.48], [-2.88, 0.06, 23.57], [-1.19, 3.48, 24.09], [-0.0, 1.6, 6.84], [-7.19, 2.12, 7.81], [-8.63, 3.2, 8.58], [-7.19, 0.92, 9.19], [-8.63, 0.0, 10.01], [-7.19, 3.54, 10.85], [-0.0, 1.34, 11.36], [-7.19, 2.2, 12.21], [0.0, 3.06, 13.07], [-7.19, 0.86, 13.55], [0.0, 0.0, 14.41], [-7.19, 3.54, 15.26], [0.0, 1.34, 15.75], [-7.19, 2.2, 16.61], [0.0, 3.06, 17.46], [-7.19, 0.86, 17.95], [0.0, 0.0, 18.81], [-7.19, 3.54, 19.63], [-0.02, 1.33, 20.15], [-7.19, 2.18, 20.91], [-8.58, 3.1, 21.77], [-7.19, 0.97, 22.34], [-8.61, 4.35, 23.07], [-7.19, 3.95, 24.2], [-5.04, 2.93, 36.34], [-5.04, 0.73, 35.07], [-5.04, 2.94, 33.69], [-5.03, 0.74, 32.41], [-5.03, 2.94, 31.09], [-5.03, 0.75, 29.73], [-5.04, 2.94, 28.45], [-5.03, 0.75, 27.16], [-4.96, 2.94, 25.84], [-0.73, 2.93, 36.34], [-0.73, 0.73, 35.07], [-0.72, 2.94, 33.69], [-0.72, 0.74, 32.41], [-0.72, 2.94, 31.09], [-0.72, 0.75, 29.73], [-0.71, 2.94, 28.45], [-0.72, 0.75, 27.16], [-0.79, 2.94, 25.84], [-7.2, 0.73, 36.34], [-7.2, 2.93, 35.07], [-7.19, 0.74, 33.69], [-7.19, 2.94, 32.41], [-7.19, 0.74, 31.09], [-7.19, 2.9, 29.73], [-7.19, 0.68, 28.45], [-7.19, 2.87, 27.13], [-7.19, 0.65, 25.85], [-2.88, 0.73, 36.34], [-2.88, 2.93, 35.07], [-2.88, 0.74, 33.69], [-2.88, 2.94, 32.41], [-2.87, 0.74, 31.09], [-2.87, 2.95, 29.74], [-2.88, 0.78, 28.47], [-2.87, 2.98, 27.19], [-2.88, 0.81, 25.87]], "largest_force_eV_per_A": 0.08}, "notes_on_the_results": {"warnings": ["The Fermi level has reached r²SCAN's own conduction band, whose carriers hold it back, so the barriers are less sure. The edges are read just behind the relaxed atoms."]}, "run_times": ["structure search with the learned potential PET-MAD and D3 (108 atoms): 249 s on 16 vCPUs (Intel Xeon).", "r²SCAN+rVV10 potentials and edges of a bulk crystal in our DFT code (6 atoms): 4 s on 16 vCPUs (AMD EPYC).", "HSE06 band edges of a bulk crystal in our DFT code (6 atoms): 5 s on 16 vCPUs (AMD EPYC).", "r²SCAN+rVV10 relaxation of a slab in our DFT code, 3 runs (36 to 108 atoms): 61 to 422 s each on 16 vCPUs (AMD EPYC, Intel Xeon).", "r²SCAN+rVV10 single point of a slab in our DFT code, 3 runs (36 to 108 atoms): 57 to 391 s each on 16 vCPUs (AMD EPYC, Intel Xeon)."]}